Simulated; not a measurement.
{"formula": "Ba4HfRu3O12", "space_group": "R-3m", "property": "a calculation that gave no result", "of": {"calculation": "the phonons' Boltzmann equation", "settings": {"functional": "r2SCAN", "temperature": 300, "grain": 100}}, "method": {"name": "the phonons' Boltzmann equation, for the crystal as relaxed in r²SCAN", "program": "dft"}, "notes": ["The remaining notes are on the crystal's structure and ground state.", "The magnetic orders were compared without spin–orbit coupling, which is strong on Ru, and can change which is lowest.", "r²SCAN can choose the wrong magnetic order, or give one to a crystal that really has none."], "caution": "The crystal's structure or ground state is in some doubt; see the notes after the results.", "structure": {"cell": {"a": 5.8, "c": 28.844}, "sites": [["Ba", "6c", 0, 0, 0.1288], ["Ba", "6c", 0, 0, 0.2867], ["Hf", "3a", 0, 0, 0], ["Ru", "3b", 0, 0, 0.5], ["Ru", "6c", 0, 0, 0.4125], ["O", "18h", 0.1553, 0.8447, 0.4555], ["O", "18h", 0.1641, 0.8359, 0.6259]], "relaxed_in": "r²SCAN", "starting_structure": "a guess, made by putting other elements into another crystal's structure, and relaxing or resizing it with learned potentials"}, "ground_state": {"method": "r²SCAN", "program": "dft", "energy_above_hull_meV_per_atom": 0, "magnetic_order": "antiferromagnetic", "kind_of_order_is_decided_in_this_method": false}, "notes_on_the_results": {"notes": ["The conductivity isn't settled, since in 4 of the 18 pairs of displaced supercells the electrons settled with other magnetic moments than the crystal's at rest.", "The remaining notes are on the crystal's structure and ground state.", "The magnetic order is undecided, since the states that were compared may fill their orbitals differently.", "Without a U, the gap in r²SCAN of a compound with moments on an open d shell can be several times too narrow."]}, "run_times": {"this_calculation": ["Drawing of randomly displaced supercells: 2 s on 4 vCPUs (AMD EPYC).", "r²SCAN single point, 38 runs (spin-polarised): from 4.9 min (120 atoms, 18 k-points) to 45 min (160 atoms, 15 k-points) on 16 vCPUs (AMD EPYC), summing to 8.2 h.", "r²SCAN single point, 2 runs (200 atoms, 32 k-points, spin-polarised): 14 to 30 min each on 32 vCPUs (Intel Xeon).", "Together these used 155 vCPU-hours."]}}